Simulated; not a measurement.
{"formula": "Cs2NaAlH6", "space_group": "R-3m", "property": "band gap", "method": {"name": "HSE06, without phonons or spin–orbit coupling, but for the values that name the coupling", "program": "dft", "known_error": "In our tests on 150 semiconductors to which it gave 1 to 4 eV, HSE06 missed the measured gap by 0.3 eV on average, and was up to about 1 eV too narrow in ionic ones."}, "notes": ["Coordinates of k are in the reciprocal axes of the conventional cell."], "caution": "The crystal's structure or ground state is in some doubt; see the notes after the results.", "structure": {"cell": {"a": 6.147, "c": 29.805}, "sites": [["Cs", "6c", 0, 0, 0.1285], ["Cs", "6c", 0, 0, 0.2838], ["Na", "6c", 0, 0, 0.4042], ["Al", "3a", 0, 0, 0], ["Al", "3b", 0, 0, 0.5], ["H", "18h", 0.1342, 0.8658, 0.4649], ["H", "18h", 0.1383, 0.8617, 0.034]], "relaxed_in": "r²SCAN", "starting_structure": "a guess, made by putting other elements into another crystal's structure, and relaxing or resizing it with learned potentials"}, "values": {"band_gap_eV": 3.56, "gap_type": "indirect", "valence_top_at": "zone-boundary point k = (0, 0.5, 1)", "conduction_bottom_at": "Γ", "least_direct_gap_eV": 3.73, "least_direct_gap_at": "Γ", "band_gap_with_spin_orbit_eV": 3.56}, "ground_state": {"method": "r²SCAN", "program": "dft", "energy_above_hull_meV_per_atom": 0, "band_gap_eV": 3.12, "magnetic_order": "none"}, "notes_on_the_results": {"notes": ["Spin–orbit coupling doesn't change the gap in r²SCAN on this structure, and so is taken not to change HSE06's.", "The remaining notes are on the crystal's structure and ground state.", "Learned potentials relaxed some other structures of this formula and put them higher, and DFT didn't calculate them, so one may still be lower."]}, "run_times": {"this_property": ["HSE06 single point with band energies (20 atoms, 25 k-points, bands at 3 k-points): 21 s on 16 vCPUs (Intel Xeon).", "r²SCAN+SOC single point with band energies (20 atoms, 32 k-points, with a search for the band edges over many further k-points): 7 s on 16 vCPUs (Intel Xeon).", "Together these used 7.5 vCPU-minutes.", "Of these, the runs added for a study of the band edges with spin–orbit coupling (methods run: r²SCAN+SOC) used 1.9 vCPU-minutes.", "A calculation may also rest on runs that weren't added for it."]}}